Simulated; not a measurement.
{"series": "Reactions of AlH2F in the gas: exchange at Al–F", "what_changes": "the other molecule", "about": "These values are gathered from the members' own records, and the series may have further members that aren't given here. A pair of members is compared in the methods that have both. The methods disagree on it if two put it in opposite orders, each by more than any stated margin, and it's otherwise too close to tell if one is within that margin. Signs are counted likewise. A percentage is null where the mean size is within the margin. Agreement between methods doesn't show that they're right.", "quantities": [{"quantity": "the reaction's enthalpy at 298 K, in kJ/mol", "methods_and_checks": ["Single points in def2-TZVPD in PySCF, on ωB97X-D3(BJ) structures (or in a few cases ωB97X-V's) that the learned potential OrbMol-v2 proposed, with harmonic thermal terms. Each is one reaction of free molecules in the gas, which was listed by rule, and the pair may react faster in another way. Against measurements on small molecules, ωB97M-V missed three of our five marks. Its reaction enthalpies are off by 7 kJ/mol on average (8%) in 27 cases with no transition metal, which passed, and by 20 (24%) in 14 with one, which missed. Its 16 rates of abstraction are off threefold on average, which passed. Its 12 other rates are off twentyfold, and their changes between like cases by 106%, which missed. The worst are its only two of transition metals: Ti(NMe2)4 with NH3 is ten million times too slow, for no known reason, and Fe(CO)4 with H2, which changes spin, 20,000 times too fast. Its 20 activation energies are off by 7 kJ/mol (42%), which missed. In that order CCSD(T), which lacks that Ti case, is off by 6%, 16%, elevenfold, eightfold and 21%. Four more cases have no calculated rate. Nearly all the rates are of silanes and germanes, and none is of Mo, W, Ru, Rh or Ir, nor of an exchange between centres, a silylation, an addition to an oxo or a transfer of O."], "members": [{"member": "AlH2F + BH3 → AlH3 + BH2F", "note": "Its own record has doubts.", "ωB97M-V": 38.2, "PW6B95-D3(BJ)": 34.6, "PBE0-D3(BJ)": 33.7, "r²SCAN-D4": 38.9}, {"member": "AlH2F + H2 → AlH3 + HF", "ωB97M-V": 176.7, "PW6B95-D3(BJ)": 178.0, "PBE0-D3(BJ)": 169.1, "r²SCAN-D4": 184.9}, {"member": "AlH2F + SiH4 → AlH3 + SiH3F", "ωB97M-V": 63.9, "PW6B95-D3(BJ)": 65.0, "PBE0-D3(BJ)": 65.4, "r²SCAN-D4": 67.2}], "agreement": {"margin": 4.0, "all methods": {"on_each_member's_sign": {"agree": 3, "disagree": 0}, "on_each_pair's_order": {"agree": 3, "disagree": 0}}, "PW6B95-D3(BJ) against ωB97M-V": {"on_each_member's_sign": {"agree": 3, "disagree": 0}, "on_each_pair's_order": {"agree": 3, "disagree": 0}, "mean_difference": -0.4, "mean_absolute_difference_as_percent_of_the_mean_size": 2.2, "mean_absolute_difference_in_changes_between_members_as_percent_of_their_mean_size": 3.5}, "PBE0-D3(BJ) against ωB97M-V": {"on_each_member's_sign": {"agree": 3, "disagree": 0}, "on_each_pair's_order": {"agree": 3, "disagree": 0}, "mean_difference": -3.53, "mean_absolute_difference_as_percent_of_the_mean_size": 4.9, "mean_absolute_difference_in_changes_between_members_as_percent_of_their_mean_size": 6.6}, "r²SCAN-D4 against ωB97M-V": {"on_each_member's_sign": {"agree": 3, "disagree": 0}, "on_each_pair's_order": {"agree": 3, "disagree": 0}, "mean_difference": 4.07, "mean_absolute_difference_as_percent_of_the_mean_size": 4.4, "mean_absolute_difference_in_changes_between_members_as_percent_of_their_mean_size": 5.4}}}]}